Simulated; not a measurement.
{"material": "Fm-3m Al(111) on Fm-3m Na₂Se(111)", "family": "metals on semiconductors and insulators", "design": {"substrate": "Na2Se", "film": "Al", "fit": 1}, "method": "One abrupt interface between two stoichiometric slabs in vacuum, at 0 K, with the film strained to the substrate. Indices are on the axes of each space group's standard setting. Each crystal was relaxed beforehand in r²SCAN+rVV10 in VASP. The learned potential PET-MAD ranked its faces and endings, and with D3 chose the arrangement, and but for magnetic metals and some other magnets set the film's thinning and inner displacements and each slab's far face, which DFT holds as they are. r²SCAN+rVV10 in our DFT code (PAW, 480 eV, dipole correction) relaxed up to 6 Å on each side of the interface, and the same atoms of each slab alone, for up to three pairs of endings. The values are those of the pair with the highest work of separation less the cost of its two cuts, which is the potential's less what the bare slabs gain in DFT. Band edges are those of the unstrained bulk crystals in HSE06, plus any spin–orbit shift from r²SCAN in VASP, lined up by the atoms' potentials in each slab's middle, and followed to the interface along any field there.", "check_against_measurements": {"summary": "The barriers were compared with published measurements on 249 pairs, whatever face was measured and with a pair's two barriers related by its measured gap, and were 0.45 eV off for electrons and 0.53 for holes (root mean square), with the largest misses on wide gaps. Their differences between two substrates under one metal beat predicting none, though for electrons only narrowly without the gaps of over 5 eV, but those between two metals on one substrate didn't: they were 0.44 eV off against 0.38, though 70% of those measured at 0.2 eV or more had the right sign. The works were compared with those of 62 pairs, mostly from liquid drops on ceramics or glass and then raised by 28% (the median by which the solid metals' calculated surface energies exceed their liquids' measured surface tensions), and were 0.76 J/m² too high on average, most of all on nitrides, SiC and diamond, and their differences were worse than predicting none (1.04 against 0.54 J/m²). The dipole is unchecked. Where two metals' barriers were calculated to differ by 0.65 eV or more, the measured difference was typically a third of that, so a ranking of metals is the calculation's, and may not hold in real contacts. The 25 electron barriers that were calculated at 0.6 eV or less, with 1.5 eV or more for holes, were 0.5 eV too low on average. About a fifth of the library was added after this comparison: most of its magnets, ordered alloys and semimetals, every crystal of over 24 atoms, and those with Pr, Nd or a noble gas. Eleven electron barriers with those metals, seven of them Cr's, were then 0.77 eV off, or 0.43 without Cr on BN, which was 2.2 eV too low. Three more were stopped unfinished.", "properties": {"electron barrier": {"bar": "missed, with an error in a change of substrate of 0.63 eV, against a bar of 0.40 and 1.31 for predicting no change", "least_change_taken_as_resolved": "0.65 eV"}, "hole barrier": {"bar": "missed, with an error in a change of substrate of 0.80 eV, against a bar of 0.40 and 1.71 for predicting no change", "least_change_taken_as_resolved": "0.8 eV"}}, "failed": {"a barrier's change between two metals on one substrate": "an error of 0.44 eV, against a bar of 0.40 and 0.38 for predicting no change", "work of separation": "an error in a change of 1.04 J/m², against a bar of 0.45 and 0.54 for predicting no change"}}, "known_limit": "Against measurements of liquid metals on crystals with a gap, this method's works of separation did worse than predicting no change. They are those of ideal, clean faces, and can be many times the measured ones, above all on diamond, SiC and nitrides. Our DFT code often warns that a k-mesh, which is shifted off Γ, lacks the crystal's symmetry. For 107 bulk crystals with that warning, the HSE06 gaps were within 0.1 eV of VASP's. Its effect on the slabs is untested.", "warnings": ["Nothing tests how far the two crystals would react in time, or whether this interface could be grown. Other faces, endings or oxygen contents can give very different values."], "substrate": {"formula": "Na2Se", "space_group": "Fm-3m", "lattice_lengths_A": [6.736, 6.736, 6.736], "face": "(111)", "cells_in_the_ending": 1, "outer_planes_before_relaxing": "Na, Se at 1.0 Å, Na at 1.9 Å", "on_the_relaxed_bare_face": "each element's outermost atom lies at a depth of 0.0 Å for Na and 0.9 Å for Se", "hse06_gap_eV": 2.95, "r2scan_rvv10_gap_without_spin_orbit_coupling_eV": 2.66, "spin_orbit_coupling_included": true, "bare_ionisation_energy_eV": 4.51, "bare_electron_affinity_eV": 1.56}, "film": {"formula": "Al", "space_group": "Fm-3m", "lattice_lengths_A": [3.978, 3.978, 3.978], "face": "(111)", "cells_in_the_ending": 1, "outer_planes_before_relaxing": "Al, Al at 2.3 Å", "note": "The lattice lengths are the unstrained crystal's, and the bare levels the strained film's.", "bare_work_function_eV": 4.05}, "fit": "3 cells of Al(111) on 1 of Na₂Se(111), with [11-2] along [10-1], in 19.6 Å² and 33 atoms; the film is strained by −2.2% and −2.2% in the plane and +1.9% along its normal", "values": {"electron_barrier_eV": 0.94, "hole_barrier_eV": 2.01, "work_of_separation_J_per_m2": 0.37, "shortest_distance_across_A": 2.94, "interface_dipole_eV": 1.55}, "standard_errors": {}, "definitions": {"electron_barrier_eV": "The substrate's conduction edge less the Fermi level.", "hole_barrier_eV": "The Fermi level less the substrate's valence edge.", "work_of_separation_J_per_m2": "The energy to part the interface into two relaxed slabs, with the film still strained.", "shortest_distance_across_A": "The shortest distance between an atom of the substrate and one of the film.", "interface_dipole_eV": "How far joining raises the film's levels against the substrate's, from where a common vacuum level puts them."}, "search": ["the learned potential PET-MAD, with D3's dispersion, relaxed 32 placings, and has a work of separation of 0.57 J/m² for this one", "Na₂Se ends, before relaxing and in one cell of its face, in Na, Se at 1.0 Å, Na at 1.9 Å"], "other_endings": [], "bonding": "shortest distance across 2.94 Å (Al–Na, the film's atom first); contacts within 1.17 times their covalent radii and 0.7 Å of both atoms' shortest: Al–Na 5.1 per nm² at 2.94 Å", "structure": {"cell_A": [[4.763, 0.0, 0.0], [-2.381, 4.125, 0.0], [0.0, 0.0, 44.8]], "symbols": "Na Se Na Na Se Na Na Se Na Na Se Na Na Se Na Al Al Al Al Al Al Al Al Al Al Al Al Al Al Al Al Al Al", "substrate_atoms": 15, "positions_from_the_learned_potential_A": [[2.39, 1.38, 6.61], [0.01, 2.75, 7.48], [0.01, 0.01, 8.51], [-0.01, 2.75, 10.43], [0.0, 0.0, 11.41], [2.38, 1.37, 12.38], [0.0, 0.0, 14.32], [2.38, 1.37, 15.3], [0.0, 2.75, 16.27], [2.38, 1.37, 18.21], [-0.0, 2.75, 19.19], [-0.0, 0.0, 20.08], [-0.01, 2.76, 22.06], [-0.0, 0.01, 23.07], [2.38, 1.39, 23.8], [3.16, 0.01, 38.19], [1.57, 2.76, 35.83], [4.74, 0.02, 33.49], [3.15, 0.02, 31.15], [1.56, 2.79, 28.82], [4.75, 0.01, 25.85], [0.78, 1.38, 38.19], [1.57, 0.01, 35.83], [2.36, 1.39, 33.49], [0.77, 1.39, 31.15], [1.55, 0.0, 28.82], [2.36, 1.39, 26.65], [3.16, 2.76, 38.19], [3.95, 1.39, 35.83], [-0.02, 2.77, 33.49], [3.15, 2.77, 31.15], [-0.79, 1.38, 28.82], [-0.02, 2.77, 26.47]], "relaxed_positions_A": [[2.39, 1.38, 6.61], [0.01, 2.75, 7.48], [0.01, 0.01, 8.51], [-0.01, 2.75, 10.43], [0.0, 0.0, 11.41], [2.38, 1.37, 12.38], [0.0, 0.0, 14.32], [2.38, 1.37, 15.3], [0.0, 2.75, 16.27], [2.38, 1.37, 18.21], [0.0, 2.75, 19.19], [-0.0, -0.0, 20.15], [-0.0, 2.75, 22.1], [-0.01, 0.0, 23.05], [2.38, 1.38, 23.85], [3.17, 0.01, 38.38], [1.58, 2.77, 36.02], [4.75, 0.02, 33.68], [3.17, 0.02, 31.34], [1.58, 2.79, 28.99], [4.75, 0.01, 26.39], [0.79, 1.39, 38.38], [1.58, 0.02, 36.02], [2.37, 1.4, 33.68], [0.78, 1.4, 31.34], [1.56, 0.01, 29.0], [2.36, 1.38, 26.79], [3.17, 2.76, 38.38], [3.96, 1.39, 36.02], [-0.01, 2.77, 33.68], [3.17, 2.77, 31.34], [-0.79, 1.39, 29.0], [-0.02, 2.76, 26.65]], "largest_force_eV_per_A": 0.042}, "run_times": ["structure search with the learned potential PET-MAD and D3 (33 atoms): 48 s on 16 vCPUs (AMD EPYC).", "r²SCAN+rVV10 potentials and edges of a bulk crystal in our DFT code (3 atoms): 4 s on 16 vCPUs (AMD EPYC).", "HSE06 band edges of a bulk crystal in our DFT code (3 atoms): 5 s on 16 vCPUs (AMD EPYC).", "r²SCAN+rVV10 relaxation of a slab in our DFT code, 3 runs (15 to 33 atoms): 22 to 90 s each on 16 vCPUs (Intel Xeon).", "r²SCAN+rVV10 single point of a slab in our DFT code, 3 runs (15 to 33 atoms): 23 to 36 s each on 16 vCPUs (AMD EPYC, Intel Xeon)."]}